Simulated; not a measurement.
{"property": "nucleation of a metal on a surface: a small cluster, flat against heaped", "metal": "Pt", "atoms": 4, "substrate": "Ag(111)", "series": ["Pt clusters on Ag(111), by the number of atoms", "Clusters of 4 atoms on Ag(111), by the metal", "Clusters of 4 Pt atoms, by the substrate"], "slab": "The slab was cut from the bulk crystal, and its lowest 32 atoms are held. Its cell has 64 atoms.", "method": "Plane-wave PAW DFT, with a dipole correction, a 3×3 k-mesh and 0.15 eV of Gaussian smearing, from which the energies are extrapolated to none. r²SCAN+rVV10 (cutoff 570 eV) chose the structures. RPBE (420 eV) and PBEsol (420 eV) relaxed those again wherever they give a value, with no wider search. Each of these has its own lattice constant. In the DFT code each final energy had a search for lower electronic states with collinear spins, which doesn't try every magnetic order. There is no spin–orbit, zero-point or thermal term, and no vibrations were calculated. The free atom is in each method's lowest state, which needn't be the real atom's.", "search": "The learned potentials PET-MAD-S v1.6.0 and PET-OMat-S v1.0.0 (with D3) relaxed 200 random, grown and altered starts, and any that split or came within 4.3 Å of its periodic image was dropped. r²SCAN+rVV10 at 450 eV on a 2×2 k-mesh shifted off Γ began to relax 16 of their low structures, and went on with 7, of which 4 had the full settings. A potential also chose some of the relaxations' steps, but every structure here ends on DFT's own forces (at most 0.06 eV/Å, or 0.08 in the other relaxed methods).", "definitions": "A cluster is heaped if an atom sits on top of others, or stands over 1.2 Å above one and clearly further from the slab, so an upright one counts. Any other is called flat, and can be tilted, puckered or even three-dimensional. Either may be a saddle. One under which a bond of the slab has parted counts apart, as reacted. Reactions, alloying and defects weren't searched for. But for their difference, the energies are of the lower of flat and heaped, and a positive binding is a gain.", "known_errors": "This method missed our own marks against measurements. In r²SCAN+rVV10, dimers' binding on metals had a median error of 47% (0.09 eV; always guessing the measured median gives 34%), too strong in 6 of 14, with the right sign in 10 of 11 changes over 0.1 eV. Lone atoms' binding, nearly all on metals, had a median error of 26% (0.53 eV; always guessing the measured median gives 15%), too strong in 21 of 26, with the right sign in 48 of 62 changes over 0.1 eV. Whether the flat cluster of six is the lower gave the observed wetting in 50 of 59 pairs, and wrongly said 'wets' in 9 and 'does not wet' in 0, while guessing that metals alone are wetted gets 50. No nitride, silica or passivated face was among these. A search of twice the effort from another seed, on 25 random pairs of this sort, ended over 0.1 eV lower for 8 of 129 structures and as much higher for 1 (by at most 1.2 eV, or 11% of that one's binding against free atoms). It found 6 forms that the first hadn't, and missed 3. With a denser mesh (and a metal one layer thicker) or a wider sheet, the binding per atom of 12 clusters of four against free atoms moved by at most 0.09 eV (2%). Heaped less flat moved by at most 0.11 eV (10% of its mean size), but for one case whose new search missed the lowest heap, by 2.0 eV.", "doubts": ["Some of these results are doubtful; see the notes after them."], "energies_eV": {"heaped less flat, for the whole cluster (positive if flat is lower)": {"r²SCAN+rVV10": 1.0, "RPBE": 0.73, "PBEsol": 0.87}, "binding per atom, against lone adatoms": {"r²SCAN+rVV10": 0.72, "RPBE": 0.56, "PBEsol": 0.74}, "binding of the last atom, against a lone adatom": {"r²SCAN+rVV10": 1.07, "RPBE": 0.79, "PBEsol": 1.12}, "energy per atom over the bulk metal": {"r²SCAN+rVV10": 1.35, "RPBE": 1.08, "PBEsol": 1.43}, "binding per atom, against free atoms": {"r²SCAN+rVV10": 4.76, "RPBE": 3.75, "PBEsol": 4.98}, "binding against two clusters, of 2 and 2 atoms": {"r²SCAN+rVV10": 1.44, "RPBE": 1.15, "PBEsol": 1.51}}, "agreement_on_the_sign": {"heaped less flat, for the whole cluster (positive if flat is lower)": "all 3 methods agree", "binding per atom, against lone adatoms": "all 3 methods agree"}, "reacted_over_the_lowest_intact_in_r²SCAN+rVV10_eV": -0.1, "structures_in_r²SCAN+rVV10": {"surface_cell_ang": [[11.53, 0.0], [5.77, 9.99]], "flat": {"shape": "planar", "raised_atoms": 0, "distances_between_neighbours_ang": [2.51, 2.56, 2.58, 2.59], "each_atom's_nearest_in_the_slab_ang": ["Ag 2.65, Ag 2.75, Ag 2.89", "Ag 2.64, Ag 2.76, Ag 2.90, Ag 3.01", "Ag 2.64, Ag 2.72, Ag 2.94, Ag 2.99", "Ag 2.67, Ag 2.67, Ag 2.76"], "heights_over_the_clean_slab's_highest_atom_but_H_ang": [2.07, 1.96, 2.03, 2.03], "largest_move_of_a_slab_atom_but_H_ang": 0.36, "bader_charge_e": -1.05, "atoms'_Hirshfeld_moments_muB": [0.3, 0.2, 0.4, 0.1], "moment_of_the_cell_muB": 1.1, "work_function_eV": 4.98, "binding_within_the_cluster_lifted_off_and_frozen_eV": 9.94, "binding_of_that_frozen_cluster_to_the_slab_eV": 9.08, "distance_to_its_periodic_image_ang": 6.9, "atoms_from_its_middle_ang": ["Pt -1.66 -1.52 0.04", "Pt 0.52 -0.14 -0.06", "Pt -1.77 1.04 0.01", "Pt 2.92 0.61 0.01"], "nearest_slab_atoms_ang": ["Ag 1.91 -0.29 -2.30", "Ag -2.56 2.43 -2.09", "Ag -2.58 -2.79 -2.09", "Ag 3.26 2.35 -1.98", "Ag -1.08 -0.21 -2.31", "Ag 4.75 -0.20 -1.89", "Ag 0.33 -2.64 -1.72", "Ag 0.36 2.24 -1.71", "Ag -3.85 -0.19 -1.67"]}, "heaped": {"shape": "three-dimensional", "raised_atoms": 1, "distances_between_neighbours_ang": [2.53, 2.53, 2.53, 2.7, 2.7, 2.7], "each_atom's_nearest_in_the_slab_ang": ["Ag 2.68, Ag 2.68, Ag 2.75", "Ag 4.25", "Ag 2.68, Ag 2.68, Ag 2.75", "Ag 2.68, Ag 2.68, Ag 2.75"], "heights_over_the_clean_slab's_highest_atom_but_H_ang": [2.02, 4.01, 2.02, 2.02], "largest_move_of_a_slab_atom_but_H_ang": 0.24, "bader_charge_e": -0.64, "atoms'_Hirshfeld_moments_muB": [0.5, 0.7, 0.5, 0.5], "moment_of_the_cell_muB": 2.4, "work_function_eV": 4.81, "binding_within_the_cluster_lifted_off_and_frozen_eV": 10.85, "binding_of_that_frozen_cluster_to_the_slab_eV": 7.17, "distance_to_its_periodic_image_ang": 8.8, "atoms_from_its_middle_ang": ["Pt -1.35 0.78 -0.50", "Pt 0.00 0.00 1.49", "Pt 1.35 0.78 -0.50", "Pt 0.00 -1.56 -0.50"], "nearest_slab_atoms_ang": ["Ag 2.95 -0.02 -2.50", "Ag 1.46 2.56 -2.50", "Ag -1.46 2.56 -2.50", "Ag -1.49 -2.55 -2.50", "Ag 1.49 -2.55 -2.50", "Ag -2.95 -0.02 -2.50", "Ag 0.00 0.00 -2.76"]}, "reacted": {"shape": "three-dimensional", "distances_between_neighbours_ang": [2.54, 2.57, 2.57, 2.58], "each_atom's_nearest_in_the_slab_ang": ["Ag 2.71, Ag 2.90, Ag 2.94", "Ag 2.73, Ag 2.76, Ag 2.77, Ag 2.77, Ag 2.77, Ag 2.84", "Ag 2.63, Ag 2.74, Ag 2.94, Ag 3.01", "Ag 2.63, Ag 2.75, Ag 2.96, Ag 3.01"], "heights_over_the_clean_slab's_highest_atom_but_H_ang": [1.88, -0.15, 2.01, 2.03], "slab_bonds_parted": {"Ag–Ag": 11}, "largest_move_of_a_slab_atom_but_H_ang": 2.83, "bader_charge_e": -1.15, "atoms'_Hirshfeld_moments_muB": [0.5, 0.1, 0.5, 0.5], "moment_of_the_cell_muB": 1.5, "work_function_eV": 4.66, "distance_to_its_periodic_image_ang": 8.1, "atoms_from_its_middle_ang": ["Pt 0.40 0.61 0.44", "Pt 1.12 1.96 -1.59", "Pt -1.86 -0.61 0.57", "Pt 0.34 -1.96 0.58"], "nearest_slab_atoms_ang": ["Ag -3.42 -0.73 -1.54", "Ag 1.14 -3.31 -1.53", "Ag -0.42 -0.75 -1.76", "Ag 1.07 3.53 -3.82", "Ag 2.50 0.94 -3.76", "Ag -0.38 4.28 -1.42", "Ag 3.87 1.79 -1.39", "Ag 2.52 4.35 -1.40", "Ag -0.38 1.02 -3.82", "Ag 2.39 -0.70 -1.21", "Ag -1.77 1.73 -1.21", "Ag -1.81 -3.13 -1.09"]}}, "lone_adatom": {"binding_against_the_free_atom_eV": {"r²SCAN+rVV10": 4.04, "RPBE": 3.19, "PBEsol": 4.24}, "in_r²SCAN+rVV10": {"each_atom's_nearest_in_the_slab_ang": ["Ag 2.60, Ag 2.60, Ag 2.60"], "heights_over_the_clean_slab's_highest_atom_but_H_ang": [1.89], "largest_move_of_a_slab_atom_but_H_ang": 0.1, "bader_charge_e": -0.43, "atoms'_Hirshfeld_moments_muB": [0.0], "moment_of_the_cell_muB": 0.0, "work_function_eV": 4.66}}, "free_atom's_unpaired_electrons": {"r²SCAN+rVV10": 2.0, "RPBE": 2.0, "PBEsol": 2.0}, "bulk_metal_cohesive_energy_eV": {"r²SCAN+rVV10": 6.11, "RPBE": 4.83, "PBEsol": 6.41}, "clean_slab_in_r²SCAN+rVV10": {"work_function_eV": 4.53}, "other_runs": "Those of the lone adatom, the clean slab and the other references are in this pair's record of two atoms, and each smaller cluster's in its own.", "notes_on_the_results": {"doubts": ["With 4 Pt a reacted structure lies lower in r²SCAN+rVV10, so the intact ones that the energies use are only metastable.", "The program questioned the state or energy of the free atom in PBEsol (fractionally_occupied_shell)."]}, "run_times": ["search for a cluster's structures on the learned potential PET-MAD-S v1.6.0 (68 atoms): 268 s on 8 vCPUs (Intel Xeon).", "search for a cluster's structures on the learned potential PET-OMat-S v1.0.0 (68 atoms): 252 s on 8 vCPUs (AMD EPYC).", "r²SCAN+rVV10 points of a first look at a cluster (first steps chosen on PET-MAD-S v1.6.0, corrected to them), in the DFT code, 10 runs (68 atoms): 83 to 210 s each on 8 vCPUs (AMD EPYC, AMD EPYC 9755, Intel Xeon).", "r²SCAN+rVV10 points of a first look at a cluster (first steps chosen on PET-OMat-S v1.0.0, corrected to them), in the DFT code, 6 runs (68 atoms): 135 to 200 s each on 8 vCPUs (AMD EPYC 9755, Intel Xeon).", "r²SCAN+rVV10 points that relax a cluster (first steps chosen on PET-MAD-S v1.6.0, corrected to them), in the DFT code (68 atoms): 175 s on 8 vCPUs (AMD EPYC 9755).", "r²SCAN+rVV10 points that relax a cluster, with the search for lower states (first steps chosen on PET-MAD-S v1.6.0, corrected to them), in the DFT code, 3 runs (68 atoms): 2,399 to 10,134 s each on 16 vCPUs (Intel Xeon).", "r²SCAN+rVV10 points that relax a cluster, with the search for lower states (first steps chosen on PET-OMat-S v1.0.0, corrected to them), in the DFT code (68 atoms): 2,557 s on 16 vCPUs (AMD EPYC).", "RPBE points that relax a cluster, with the search for lower states (first steps chosen on PET-MAD-S v1.6.0, corrected to them), in the DFT code, 2 runs (68 atoms): 588 to 961 s each on 16 vCPUs (AMD EPYC, Intel Xeon).", "PBEsol points that relax a cluster, with the search for lower states (first steps chosen on PET-MAD-S v1.6.0, corrected to them), in the DFT code, 2 runs (68 atoms): 432 to 667 s each on 16 vCPUs (AMD EPYC).", "r²SCAN+rVV10 single points of a cluster lifted off its slab, with the search for lower states, in the DFT code, 2 runs (4 atoms): 382 to 709 s each on 8 vCPUs (AMD EPYC 9755)."]}